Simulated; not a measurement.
{"material": "R-3m CdCN₂(01-12) on I4/mmm Na₄OI₂(001)", "family": "junctions of semiconductors and insulators", "design": {"substrate": "Na4OI2", "film": "CdCN2", "fit": 1}, "method": "One abrupt interface between two stoichiometric slabs in vacuum, at 0 K, with the film strained to the substrate. Indices are on the axes of each space group's standard setting. Each crystal was relaxed beforehand in r²SCAN+rVV10 in VASP. The learned potential PET-MAD ranked its faces and endings, and with D3 chose the arrangement, and but for magnetic metals and some other magnets set the film's thinning and inner displacements and each slab's far face, which DFT holds as they are. r²SCAN+rVV10 in our DFT code (PAW, 480 eV, dipole correction) relaxed up to 6 Å on each side of the interface, and the same atoms of each slab alone, for up to three pairs of endings. The values are those of the pair with the highest work of separation less the cost of its two cuts, which is the potential's less what the bare slabs gain in DFT. Band edges are those of the unstrained bulk crystals in HSE06, plus any spin–orbit shift from r²SCAN in VASP, lined up by the atoms' potentials in each slab's middle, and followed to the interface along any field there.", "check_against_measurements": {"summary": "The valence offsets were compared with published measurements on 103 pairs, whatever face was measured, and the conduction offsets on 40, many of them derived from measured gaps. They were 0.91 and 0.93 eV off (root mean square). Half of the valence offsets were within 0.38 eV, but 19 missed by over 1 eV, and the worst by 3.9 eV. Sorted afterwards, those with a face that is said to be made neutral by a partly filled plane, or with a warning of a field, did no better than predicting no change, and those with a gap of over 6 eV were about 1.2 eV off. The work and the dipole are unchecked. About a fifth of the library was added after this comparison: most of its magnets, ordered alloys and semimetals, every crystal of over 24 atoms, and those with Pr, Nd or a noble gas.", "properties": {"valence offset": {"bar": "missed, with a mean error in a change of 0.92 eV, against a bar of 0.35 and 1.76 for predicting no change", "least_change_taken_as_resolved": "0.95 eV"}, "conduction offset": {"bar": "missed, with a mean error in a change of 0.70 eV, against a bar of 0.35 and 1.42 for predicting no change", "least_change_taken_as_resolved": "0.95 eV"}}}, "known_limit": "Our DFT code often warns that a k-mesh, which is shifted off Γ, lacks the crystal's symmetry. For 107 bulk crystals with that warning, the HSE06 gaps were within 0.1 eV of VASP's. Its effect on the slabs is untested.", "warnings": ["Nothing tests how far the two crystals would react in time, or whether this interface could be grown. Other faces, endings or oxygen contents can give very different values."], "caution": "Some of these results are doubtful; see the notes after them.", "substrate": {"formula": "Na4OI2", "space_group": "I4/mmm", "lattice_lengths_A": [4.601, 4.601, 15.753], "face": "(001)", "cells_in_the_ending": 1, "outer_planes_before_relaxing": "NaI, Na₂O at 2.4 Å", "on_the_relaxed_bare_face": "each element's outermost atom lies at a depth of 0.0 Å for I, 0.2 Å for Na and 2.4 Å for O", "hse06_gap_eV": 3.72, "r2scan_rvv10_gap_without_spin_orbit_coupling_eV": 3.06, "spin_orbit_coupling_included": true, "bare_ionisation_energy_eV": 5.36, "bare_electron_affinity_eV": 1.63}, "film": {"formula": "CdCN2", "space_group": "R-3m", "lattice_lengths_A": [3.533, 3.533, 14.586], "face": "(01-12)", "cells_in_the_ending": 1, "outer_planes_before_relaxing": "N, CdC at 0.5 Å, N at 1.0 Å, N at 2.8 Å", "on_the_relaxed_bare_face": "each element's outermost atom lies at a depth of 0.0 Å for N, 0.5 Å for C and 0.6 Å for Cd", "note": "The lattice lengths are the unstrained crystal's, and the bare levels the strained film's.", "hse06_gap_eV": 3.6, "r2scan_rvv10_gap_without_spin_orbit_coupling_eV": 2.73, "spin_orbit_coupling_included": true, "bare_ionisation_energy_eV": 5.87, "bare_electron_affinity_eV": 2.28}, "fit": "6 cells of CdCN₂(01-12) on 5 of Na₄OI₂(001), with [2-1-10] along [2-10], in 105.9 Å² and 273 atoms; the film is strained by −2.4% and −2.9% in the plane and +3.7% along its normal", "values": {"valence_offset_eV": -0.38, "conduction_offset_eV": -0.51, "work_of_separation_J_per_m2": 0.33, "shortest_distance_across_A": 2.48, "interface_dipole_eV": 0.14, "alignment": "staggered (type II), with the lower conduction edge in CdCN₂ and the higher valence edge in Na₄OI₂"}, "standard_errors": {}, "definitions": {"valence_offset_eV": "The film's valence edge less the substrate's.", "conduction_offset_eV": "The film's conduction edge less the substrate's.", "work_of_separation_J_per_m2": "The energy to part the interface into two relaxed slabs, with the film still strained.", "shortest_distance_across_A": "The shortest distance between an atom of the substrate and one of the film.", "interface_dipole_eV": "How far joining raises the film's levels against the substrate's, from where a common vacuum level puts them."}, "search": ["the learned potential PET-MAD, with D3's dispersion, relaxed 32 placings, and has a work of separation of 0.31 J/m² for this one", "Na₄OI₂ ends, before relaxing and in one cell of its face, in NaI, Na₂O at 2.4 Å", "CdCN₂ ends, before relaxing and in one cell of its face, in N, CdC at 0.5 Å, N at 1.0 Å, N at 2.8 Å"], "other_endings": [], "bonding": "shortest distance across 2.48 Å (N–Na, the film's atom first); contacts within 1.17 times their covalent radii and 0.7 Å of both atoms' shortest: N–Na 2.8 per nm² at 2.48–2.67 Å, Cd–I 1.9 per nm² at 3.14–3.26 Å", "structure": {"cell_A": [[4.601, 9.203, 0.0], [-9.203, 4.601, 0.0], [0.0, 0.0, 56.0]], "symbols": "I Na Na Na O Na I I Na Na Na O Na I I Na Na Na O Na I I Na Na Na O Na I I Na Na Na O Na I I Na Na Na O Na I I Na Na Na O Na I I Na Na Na O Na I I Na Na Na O Na I I Na Na Na O Na I I Na Na Na O Na I I Na Na Na O Na I I Na Na Na O Na I I Na Na Na O Na I I Na Na Na O Na I N Cd C N N Cd C N N Cd C N N Cd C N N Cd C N N Cd C N N Cd C N N Cd C N N Cd C N N Cd C N N Cd C N N Cd C N N Cd C N N Cd C N N Cd C N N Cd C N N Cd C N N Cd C N N Cd C N N Cd C N N Cd C N N Cd C N N Cd C N N Cd C N N Cd C N N Cd C N N Cd C N N Cd C N N Cd C N N Cd C N N Cd C N N Cd C N N Cd C N N Cd C N N Cd C N N Cd C N N Cd C N N Cd C N N Cd C N N Cd C N N Cd C N N Cd C N", "substrate_atoms": 105, "positions_from_the_learned_potential_A": [[-2.3, 6.9, 7.18], [-4.6, 4.6, 7.37], [-2.29, 4.61, 9.6], [-4.61, 6.9, 9.6], [-4.6, 4.6, 9.61], [-4.6, 4.6, 11.85], [-2.3, 6.9, 12.0], [-4.6, 4.6, 15.07], [-2.3, 6.9, 15.22], [-4.6, 6.9, 17.48], [-2.3, 4.6, 17.48], [-2.3, 6.9, 17.48], [-2.3, 6.9, 19.73], [-4.6, 4.6, 19.88], [-2.3, 6.9, 22.95], [-4.6, 4.6, 23.1], [-2.3, 4.62, 25.34], [-4.63, 6.9, 25.35], [-4.59, 4.58, 25.33], [0.08, 9.19, 27.69], [-2.39, 6.96, 27.55], [-2.3, 11.5, 7.18], [-4.6, 9.2, 7.37], [-2.29, 9.21, 9.6], [-4.61, 11.5, 9.6], [-4.6, 9.21, 9.61], [-4.6, 9.2, 11.85], [-2.3, 11.5, 12.0], [-4.6, 9.2, 15.07], [-2.3, 11.5, 15.22], [-4.6, 11.5, 17.48], [-2.3, 9.2, 17.48], [-2.3, 11.5, 17.48], [-2.3, 11.5, 19.73], [-4.6, 9.2, 19.88], [-2.3, 11.5, 22.95], [-4.6, 9.2, 23.1], [-2.3, 9.2, 25.38], [-4.59, 11.48, 25.36], [-4.62, 9.21, 25.34], [-4.58, 4.57, 27.63], [-2.23, 11.45, 27.62], [-6.9, 6.9, 7.18], [-4.6, 13.8, 7.37], [-6.9, 4.61, 9.6], [-0.01, 2.3, 9.6], [-9.2, 4.6, 9.61], [0.0, 0.0, 11.85], [-6.9, 6.9, 12.0], [0.0, 0.0, 15.07], [-6.9, 6.9, 15.22], [0.0, 2.3, 17.48], [-6.9, 4.6, 17.48], [-6.9, 6.9, 17.48], [-6.9, 6.9, 19.73], [0.0, 0.0, 19.88], [-6.9, 6.9, 22.95], [0.0, 0.0, 23.1], [-6.88, 4.59, 25.33], [0.0, 2.31, 25.36], [-4.59, 13.77, 25.32], [-4.71, 9.14, 27.68], [-6.96, 6.92, 27.52], [2.3, 6.9, 7.18], [0.0, 4.6, 7.37], [-6.9, 9.21, 9.6], [-0.01, 6.9, 9.6], [0.0, 4.6, 9.61], [0.0, 4.6, 11.85], [2.3, 6.9, 12.0], [0.0, 4.6, 15.07], [2.3, 6.9, 15.22], [-0.0, 6.9, 17.48], [2.3, 4.6, 17.48], [2.3, 6.9, 17.48], [2.3, 6.9, 19.73], [0.0, 4.6, 19.88], [2.3, 6.9, 22.95], [0.0, 4.6, 23.1], [2.29, 4.6, 25.36], [-0.01, 6.93, 25.35], [-0.01, 4.64, 25.33], [-9.09, 4.56, 27.58], [2.33, 6.87, 27.8], [-2.3, 2.3, 7.18], [0.0, 9.2, 7.37], [2.31, 9.21, 9.6], [-0.01, 11.5, 9.6], [0.0, 9.21, 9.61], [0.0, 9.2, 11.85], [-2.3, 2.3, 12.0], [0.0, 9.2, 15.07], [-2.3, 2.3, 15.22], [0.0, 11.5, 17.48], [2.3, 9.2, 17.48], [-2.3, 2.3, 17.48], [-2.3, 2.3, 19.73], [0.0, 9.2, 19.88], [-2.3, 2.3, 22.95], [0.0, 9.2, 23.1], [2.33, 9.19, 25.38], [-4.57, 2.29, 25.37], [0.03, 9.2, 25.35], [-0.08, 4.73, 27.59], [-2.15, 2.26, 27.71], [-1.3, 6.51, 48.82], [-1.75, 8.66, 48.28], [-0.29, 6.01, 48.37], [-3.86, 7.79, 47.91], [-3.05, 5.47, 45.95], [-3.61, 7.66, 45.48], [-0.53, 8.04, 45.42], [0.46, 7.55, 44.89], [-3.19, 7.5, 43.14], [0.81, 7.35, 42.56], [-2.26, 6.96, 42.56], [-1.33, 6.42, 41.97], [-0.39, 4.18, 40.22], [-0.99, 6.33, 39.63], [-2.52, 9.01, 39.63], [-1.6, 8.47, 39.04], [-0.65, 6.23, 37.29], [-1.25, 8.38, 36.7], [0.28, 5.69, 36.7], [-3.4, 7.45, 36.12], [-2.48, 5.12, 34.36], [-2.99, 7.3, 33.77], [0.06, 7.67, 33.78], [1.02, 7.16, 33.23], [-2.68, 7.16, 31.33], [1.29, 7.07, 30.88], [-1.69, 6.62, 30.85], [-0.69, 6.07, 30.38], [-5.9, 8.81, 48.82], [2.85, 6.36, 48.28], [-4.89, 8.31, 48.37], [0.74, 5.49, 47.91], [1.55, 3.17, 45.95], [0.99, 5.36, 45.48], [-5.13, 10.34, 45.42], [-4.14, 9.85, 44.89], [1.41, 5.2, 43.14], [-3.79, 9.65, 42.56], [-6.86, 9.26, 42.56], [-5.93, 8.72, 41.97], [-4.99, 6.48, 40.22], [-5.59, 8.63, 39.63], [2.08, 6.71, 39.63], [3.01, 6.17, 39.04], [-5.25, 8.53, 37.29], [-5.85, 10.68, 36.7], [-4.32, 7.99, 36.7], [1.21, 5.15, 36.12], [-6.99, 7.37, 34.29], [1.66, 5.0, 33.78], [-4.53, 9.99, 33.84], [-3.55, 9.48, 33.31], [1.95, 4.82, 31.3], [-3.31, 9.41, 31.02], [-6.25, 8.99, 30.74], [-5.24, 8.56, 30.18], [-2.83, 3.45, 48.82], [-3.28, 5.59, 48.28], [-1.82, 2.94, 48.37], [-5.39, 4.73, 47.91], [-4.58, 2.4, 45.95], [-5.14, 4.6, 45.48], [-2.07, 4.98, 45.42], [-1.08, 4.48, 44.89], [-4.72, 4.43, 43.14], [-0.72, 4.28, 42.56], [-3.79, 3.89, 42.56], [-2.86, 3.35, 41.97], [-1.92, 1.11, 40.22], [-2.52, 3.26, 39.63], [-4.06, 5.94, 39.63], [-3.13, 5.4, 39.04], [-2.19, 3.16, 37.29], [-2.78, 5.31, 36.7], [-1.26, 2.63, 36.7], [-4.93, 4.39, 36.12], [-4.03, 2.1, 34.36], [-4.56, 4.28, 33.87], [-1.45, 4.63, 33.91], [-0.43, 4.14, 33.46], [-4.5, 4.31, 30.06], [-0.38, 4.04, 31.16], [-3.52, 3.79, 30.61], [-2.58, 3.26, 31.16], [-7.43, 5.75, 48.82], [1.32, 3.29, 48.28], [-6.42, 5.24, 48.37], [-0.79, 2.43, 47.91], [0.02, 0.1, 45.95], [-0.54, 2.3, 45.48], [-6.67, 7.28, 45.42], [-5.68, 6.78, 44.89], [-0.12, 2.13, 43.14], [-5.32, 6.58, 42.56], [-8.39, 6.19, 42.56], [-7.46, 5.65, 41.97], [-6.52, 3.41, 40.22], [-7.12, 5.56, 39.63], [0.54, 3.64, 39.63], [1.47, 3.1, 39.04], [-6.79, 5.46, 37.29], [-7.39, 7.61, 36.7], [-5.86, 4.93, 36.7], [-0.33, 2.08, 36.12], [-8.54, 4.32, 34.3], [0.06, 1.91, 33.81], [-6.03, 6.88, 33.72], [-5.06, 6.39, 33.14], [0.07, 1.89, 31.37], [-4.93, 6.4, 30.78], [-8.07, 5.98, 30.98], [-7.04, 5.48, 30.62], [0.24, 9.58, 48.82], [-4.81, 2.52, 48.28], [1.25, 9.08, 48.37], [-2.33, 10.86, 47.91], [-1.52, 8.54, 45.95], [-2.08, 10.73, 45.48], [-3.6, 1.91, 45.42], [-2.61, 1.41, 44.89], [-1.65, 10.57, 43.14], [-2.25, 1.21, 42.56], [-0.72, 10.03, 42.56], [0.2, 9.49, 41.97], [1.15, 7.25, 40.22], [0.55, 9.4, 39.63], [-5.59, 2.88, 39.63], [-4.66, 2.34, 39.04], [0.88, 9.3, 37.29], [-4.32, 2.24, 36.7], [1.81, 8.76, 36.7], [-1.86, 10.52, 36.12], [-0.91, 8.2, 34.33], [-1.47, 10.39, 33.77], [-3.03, 1.56, 33.89], [2.55, 10.23, 33.4], [-1.22, 10.29, 31.32], [-2.03, 1.05, 31.04], [-0.26, 9.75, 30.76], [0.69, 9.24, 30.19], [-4.36, 11.88, 48.82], [-0.21, 0.22, 48.28], [-3.35, 11.38, 48.37], [2.27, 8.56, 47.91], [3.09, 6.24, 45.95], [2.53, 8.43, 45.48], [-8.2, 4.21, 45.42], [-7.21, 3.71, 44.89], [2.95, 8.27, 43.14], [-6.85, 3.51, 42.56], [-5.32, 12.33, 42.56], [-4.4, 11.79, 41.97], [-3.45, 9.55, 40.22], [-4.05, 11.7, 39.63], [-0.99, 0.58, 39.63], [-0.06, 0.03, 39.04], [-3.72, 11.6, 37.29], [-8.92, 4.54, 36.7], [-2.79, 11.06, 36.7], [2.74, 8.22, 36.12], [-5.51, 10.5, 34.36], [3.12, 8.06, 33.79], [-7.55, 3.86, 33.75], [-6.55, 3.39, 33.19], [3.28, 8.05, 31.38], [-6.44, 3.31, 30.82], [-4.89, 12.11, 30.97], [-3.88, 11.57, 30.58]], "relaxed_positions_A": [[-2.3, 6.9, 7.18], [-4.6, 4.6, 7.37], [-2.29, 4.61, 9.6], [-4.61, 6.9, 9.6], [-4.6, 4.6, 9.61], [-4.6, 4.6, 11.85], [-2.3, 6.9, 12.0], [-4.6, 4.6, 15.07], [-2.3, 6.9, 15.22], [-4.6, 6.9, 17.48], [-2.3, 4.6, 17.48], [-2.3, 6.9, 17.48], [-2.3, 6.9, 19.73], [-4.6, 4.6, 19.88], [-2.3, 6.9, 22.95], [-4.6, 4.6, 23.1], [-2.3, 4.62, 25.33], [-4.62, 6.9, 25.36], [-4.58, 4.58, 25.35], [0.08, 9.19, 27.68], [-2.4, 6.98, 27.64], [-2.3, 11.5, 7.18], [-4.6, 9.2, 7.37], [-2.29, 9.21, 9.6], [-4.61, 11.5, 9.6], [-4.6, 9.21, 9.61], [-4.6, 9.2, 11.85], [-2.3, 11.5, 12.0], [-4.6, 9.2, 15.07], [-2.3, 11.5, 15.22], [-4.6, 11.5, 17.48], [-2.3, 9.2, 17.48], [-2.3, 11.5, 17.48], [-2.3, 11.5, 19.73], [-4.6, 9.2, 19.88], [-2.3, 11.5, 22.95], [-4.6, 9.2, 23.1], [-2.3, 9.2, 25.38], [-4.59, 11.48, 25.33], [-4.62, 9.22, 25.36], [-4.56, 4.57, 27.64], [-2.21, 11.45, 27.71], [-6.9, 6.9, 7.18], [-4.6, 13.8, 7.37], [-6.9, 4.61, 9.6], [-0.01, 2.3, 9.6], [-9.2, 4.6, 9.61], [0.0, 0.0, 11.85], [-6.9, 6.9, 12.0], [0.0, 0.0, 15.07], [-6.9, 6.9, 15.22], [0.0, 2.3, 17.48], [-6.9, 4.6, 17.48], [-6.9, 6.9, 17.48], [-6.9, 6.9, 19.73], [0.0, 0.0, 19.88], [-6.9, 6.9, 22.95], [0.0, 0.0, 23.1], [-6.88, 4.59, 25.33], [0.01, 2.3, 25.35], [-4.59, 13.77, 25.34], [-4.72, 9.14, 27.66], [-6.97, 6.9, 27.59], [2.3, 6.9, 7.18], [0.0, 4.6, 7.37], [-6.9, 9.21, 9.6], [-0.01, 6.9, 9.6], [0.0, 4.6, 9.61], [0.0, 4.6, 11.85], [2.3, 6.9, 12.0], [0.0, 4.6, 15.07], [2.3, 6.9, 15.22], [0.0, 6.9, 17.48], [2.3, 4.6, 17.48], [2.3, 6.9, 17.48], [2.3, 6.9, 19.73], [0.0, 4.6, 19.88], [2.3, 6.9, 22.95], [0.0, 4.6, 23.1], [2.29, 4.59, 25.33], [-0.02, 6.92, 25.33], [-0.01, 4.63, 25.34], [-9.09, 4.55, 27.58], [2.32, 6.87, 27.87], [-2.3, 2.3, 7.18], [0.0, 9.2, 7.37], [2.31, 9.21, 9.6], [-0.01, 11.5, 9.6], [0.0, 9.21, 9.61], [0.0, 9.2, 11.85], [-2.3, 2.3, 12.0], [0.0, 9.2, 15.07], [-2.3, 2.3, 15.22], [0.0, 11.5, 17.48], [2.3, 9.2, 17.48], [-2.3, 2.3, 17.48], [-2.3, 2.3, 19.73], [0.0, 9.2, 19.88], [-2.3, 2.3, 22.95], [0.0, 9.2, 23.1], [2.32, 9.2, 25.36], [-4.58, 2.29, 25.36], [0.04, 9.2, 25.38], [-0.05, 4.71, 27.58], [-2.11, 2.25, 27.85], [-1.33, 6.54, 48.82], [-1.78, 8.68, 48.27], [-0.32, 6.03, 48.37], [-3.9, 7.82, 47.91], [-3.09, 5.49, 45.94], [-3.65, 7.69, 45.48], [-0.57, 8.07, 45.41], [0.42, 7.57, 44.89], [-3.22, 7.52, 43.14], [0.78, 7.37, 42.55], [-2.29, 6.99, 42.55], [-1.37, 6.44, 41.96], [-0.42, 4.21, 40.21], [-1.02, 6.35, 39.62], [-2.56, 9.04, 39.63], [-1.63, 8.49, 39.04], [-0.69, 6.26, 37.29], [-1.29, 8.4, 36.7], [0.24, 5.72, 36.7], [-3.43, 7.48, 36.11], [-2.49, 5.12, 34.38], [-3.0, 7.31, 33.76], [0.04, 7.69, 33.78], [0.99, 7.18, 33.21], [-2.69, 7.16, 31.38], [1.3, 7.06, 30.83], [-1.69, 6.61, 30.92], [-0.7, 6.06, 30.45], [-5.93, 8.84, 48.82], [2.82, 6.38, 48.27], [-4.92, 8.33, 48.37], [0.7, 5.52, 47.91], [1.52, 3.19, 45.94], [0.96, 5.39, 45.48], [-5.17, 10.37, 45.41], [-4.18, 9.87, 44.89], [1.38, 5.22, 43.14], [-3.82, 9.67, 42.55], [-6.89, 9.29, 42.55], [-5.97, 8.75, 41.96], [-5.02, 6.51, 40.21], [-5.62, 8.65, 39.62], [2.04, 6.74, 39.63], [2.97, 6.19, 39.04], [-5.29, 8.56, 37.29], [-5.89, 10.7, 36.7], [-4.36, 8.02, 36.7], [1.17, 5.18, 36.11], [-7.01, 7.37, 34.31], [1.64, 5.0, 33.76], [-4.55, 10.0, 33.84], [-3.57, 9.5, 33.3], [1.96, 4.81, 31.37], [-3.3, 9.41, 30.99], [-6.24, 8.99, 30.8], [-5.24, 8.57, 30.21], [-2.87, 3.47, 48.82], [-3.32, 5.61, 48.27], [-1.86, 2.97, 48.37], [-5.43, 4.75, 47.91], [-4.62, 2.43, 45.94], [-5.18, 4.62, 45.48], [-2.1, 5.0, 45.41], [-1.11, 4.5, 44.89], [-4.76, 4.46, 43.14], [-0.76, 4.3, 42.55], [-3.83, 3.92, 42.55], [-2.9, 3.38, 41.96], [-1.96, 1.14, 40.21], [-2.56, 3.28, 39.62], [-4.09, 5.97, 39.63], [-3.17, 5.43, 39.04], [-2.22, 3.19, 37.29], [-2.82, 5.34, 36.7], [-1.29, 2.65, 36.7], [-4.96, 4.41, 36.11], [-4.04, 2.11, 34.38], [-4.55, 4.27, 33.83], [-1.46, 4.64, 33.91], [-0.44, 4.17, 33.44], [-4.5, 4.31, 30.1], [-0.4, 4.02, 31.13], [-3.54, 3.8, 30.7], [-2.63, 3.28, 31.32], [-7.47, 5.77, 48.82], [1.28, 3.31, 48.27], [-6.46, 5.27, 48.37], [-0.83, 2.45, 47.91], [-0.02, 0.13, 45.94], [-0.58, 2.32, 45.48], [-6.7, 7.3, 45.41], [-5.71, 6.8, 44.89], [-0.16, 2.16, 43.14], [-5.36, 6.6, 42.55], [-8.43, 6.22, 42.55], [-7.5, 5.68, 41.96], [-6.56, 3.44, 40.21], [-7.16, 5.59, 39.62], [0.51, 3.67, 39.63], [1.44, 3.13, 39.04], [-6.82, 5.49, 37.29], [-7.42, 7.64, 36.7], [-5.89, 4.95, 36.7], [-0.36, 2.11, 36.11], [-8.56, 4.33, 34.31], [0.03, 1.92, 33.8], [-6.05, 6.88, 33.73], [-5.07, 6.4, 33.13], [0.05, 1.9, 31.39], [-4.92, 6.41, 30.75], [-8.08, 5.99, 31.03], [-7.04, 5.48, 30.7], [0.2, 9.61, 48.82], [-4.85, 2.55, 48.27], [1.21, 9.1, 48.37], [-2.36, 10.89, 47.91], [-1.55, 8.56, 45.94], [-2.11, 10.76, 45.48], [-3.64, 1.93, 45.41], [-2.65, 1.44, 44.89], [-1.69, 10.59, 43.14], [-2.29, 1.23, 42.55], [-0.76, 10.05, 42.55], [0.17, 9.51, 41.96], [1.11, 7.27, 40.21], [0.51, 9.42, 39.62], [-5.63, 2.9, 39.63], [-4.7, 2.36, 39.04], [0.84, 9.32, 37.29], [-4.35, 2.27, 36.7], [1.78, 8.79, 36.7], [-1.9, 10.54, 36.11], [-0.92, 8.2, 34.35], [-1.48, 10.4, 33.76], [-3.06, 1.57, 33.89], [2.52, 10.24, 33.38], [-1.23, 10.3, 31.37], [-2.04, 1.07, 30.99], [-0.28, 9.76, 30.8], [0.66, 9.25, 30.22], [-4.4, 11.91, 48.82], [-0.25, 0.25, 48.27], [-3.39, 11.4, 48.37], [2.24, 8.59, 47.91], [3.05, 6.26, 45.94], [2.49, 8.46, 45.48], [-8.24, 4.23, 45.41], [-7.25, 3.74, 44.89], [2.91, 8.29, 43.14], [-6.89, 3.54, 42.55], [-5.36, 12.35, 42.55], [-4.43, 11.81, 41.96], [-3.49, 9.57, 40.21], [-4.09, 11.72, 39.62], [-1.03, 0.6, 39.63], [-0.1, 0.06, 39.04], [-3.76, 11.62, 37.29], [-8.96, 4.57, 36.7], [-2.83, 11.09, 36.7], [2.7, 8.24, 36.11], [-5.53, 10.51, 34.37], [3.09, 8.07, 33.77], [-7.56, 3.88, 33.76], [-6.57, 3.42, 33.19], [3.26, 8.08, 31.41], [-6.46, 3.3, 30.77], [-4.91, 12.12, 31.02], [-3.9, 11.57, 30.63]], "largest_force_eV_per_A": 0.04}, "notes_on_the_results": {"warnings": ["The joined cell has rearranged, moving an atom of N in CdCN₂ by 1.3 Å, and another search could end elsewhere."]}, "run_times": ["structure search with the learned potential PET-MAD and D3 (273 atoms): 605 s on 16 vCPUs (Intel Xeon).", "r²SCAN+rVV10 potentials and edges of a bulk crystal in our DFT code, 2 runs (4 to 7 atoms): 4 to 6 s each on 16 vCPUs (AMD EPYC, Intel Xeon).", "HSE06 band edges of a bulk crystal in our DFT code, 2 runs (4 to 7 atoms): 6 to 10 s each on 16 vCPUs (AMD EPYC).", "r²SCAN+rVV10 relaxation of a slab in our DFT code, 3 runs (105 to 273 atoms): 65 to 956 s each on 16 vCPUs (AMD EPYC).", "r²SCAN+rVV10 single point of a slab in our DFT code, 3 runs (105 to 273 atoms): 28 to 256 s each on 16 vCPUs (AMD EPYC, Intel Xeon)."]}